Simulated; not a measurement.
{"property": "segregation of a dopant, solute or vacancy to a planar fault", "host": "SiC", "host_structure": "4H", "fault": "stacking fault (4,1) on (0 0 0 1)", "guest": "Ge on a site of C, neutral", "series": ["Guests on sites of C at the stacking fault (4,1) on (0 0 0 1) in 4H-SiC"], "definition": "A segregation energy is that of the cell with the guest at a site, less that with it at the reference, 10.4 Å from the fault's middle. A negative one means that the fault binds the guest. The fault's numbers are Zhdanov's, counted towards the Si face. The record is for this charge alone, which needn't be the stable one. The perfect crystal has two unlike sites, and the reference is the lower, which is hexagonal. Far from the fault the cubic one lies 0.000 eV higher in r²SCAN, and that much of such a site's energy isn't the fault's doing.", "method": "r²SCAN in VASP 6.6.1, with plane waves and PAW, in a fixed periodic cell of 216 sites, in which the faults lie 23 Å apart and the guest 10.7 Å from its images. The learned potential PET-MAD, which knows no charge, relaxed 24 starts, with the guest or its neighbours pushed off each site. r²SCAN relaxed every atom, from each ideal site, shaken and without symmetry. It took the PAW files C, Si and Ge_d, and our own optimiser moved the atoms. Any Bader charges are critic2's, on VASP's grid, and any moments are within the PAW spheres. The plane waves had a cutoff of 500 eV, with Gaussian smearing of 0.01 eV, and energies are taken to zero width. The k-mesh was 2×2×1, shifted off Γ. Each final structure was run with and without spin, unless it had closed shells and a gap of over 0.4 eV, and the lower state kept. HSE06 and PBEsol repeated the main sites as single points on r²SCAN's structures, at 500 and 500 eV. The structures were scaled by 1.001 for PBEsol, which brings the pure host to that functional's own volume. HSE06 began from r²SCAN's spin, at the one k-point (¼, ¼, ¼) and with a coarser grid for the orbitals, and its energies add r²SCAN's change from those to its own mesh and grid. There is no spin–orbit coupling, and no vibration or temperature. Neighbours are listed out to 2.30 Å, or to 1.22 times the nearest one's distance if that is more. The clean fault's and the perfect crystal's values are from smaller cells, with their own meshes and cutoffs.", "known_errors": "No segregation energy has been checked against a measurement. Wider or longer cells moved ten guests' energies by 0.003 eV (3%) on average, and at most by 0.019. A search with about three times the starts, and harder shakes, changed one of 32 cases drawn at random by over 0.01 eV: an interstitial H, by 0.08. None of those guests had a lone pair. Any checks and tests that are quoted were made in another program, our DFT code, on like cells. On 33 cases in semiconductors, the two programs' segregation energies differed on average by 0.005 eV (2%) in r²SCAN and 0.004 (2%) in HSE06, and at most by 0.04 of 1.5 eV.", "segregation_energy_on_the_site_nearest_the_fault's_middle_eV": {"r2SCAN": 0.019, "HSE06": 0.015, "PBEsol": 0.023}, "agreement": "The methods agree on the sign. They span 0.008, or 42% of their mean size.", "lowest_site_near_the_fault": {"height_ang": 4.72, "segregation_energy_eV": {"r2SCAN": -0.017, "HSE06": -0.012, "PBEsol": -0.02}}, "sites": [{"height_ang": -0.32, "segregation_energy_eV": {"r2SCAN": 0.019, "HSE06": 0.015, "PBEsol": 0.023}, "r2SCAN": {"without_the_guest": {"stacking": "cubic", "neighbours_ang": "3 Si at 1.883, 1 Si at 1.888"}, "neighbours_ang": "3 Si at 2.159, 1 Si at 2.164", "move_off_the_site_ang": 0.01, "bader_charge_e": -1.9, "gap_on_a_mesh_that_misses_the_band_edges_eV": 2.11}}, {"height_ang": 2.19, "segregation_energy_eV": {"r2SCAN": -0.003, "HSE06": -0.002, "PBEsol": -0.002}, "r2SCAN": {"without_the_guest": {"stacking": "cubic", "neighbours_ang": "4 Si at 1.886"}, "neighbours_ang": "4 Si at 2.162", "move_off_the_site_ang": 0.02, "bader_charge_e": -1.9, "gap_on_a_mesh_that_misses_the_band_edges_eV": 2.15}}, {"height_ang": -2.83, "segregation_energy_eV": {"r2SCAN": 0.005}, "r2SCAN": {"without_the_guest": {"stacking": "cubic", "neighbours_ang": "3 Si at 1.883, 1 Si at 1.888"}, "neighbours_ang": "3 Si at 2.159, 1 Si at 2.167", "move_off_the_site_ang": 0.01, "bader_charge_e": -1.9, "gap_on_a_mesh_that_misses_the_band_edges_eV": 2.08}}, {"height_ang": 4.72, "segregation_energy_eV": {"r2SCAN": -0.017, "HSE06": -0.012, "PBEsol": -0.02}, "r2SCAN": {"without_the_guest": {"stacking": "hexagonal", "neighbours_ang": "3 Si at 1.884, 1 Si at 1.893"}, "neighbours_ang": "3 Si at 2.162, 1 Si at 2.172", "move_off_the_site_ang": 0.01, "bader_charge_e": -1.9, "gap_on_a_mesh_that_misses_the_band_edges_eV": 2.15}}, {"height_ang": 9.75, "segregation_energy_eV": {"r2SCAN": 0.0}, "r2SCAN": {"without_the_guest": {"stacking": "cubic", "neighbours_ang": "4 Si at 1.885"}, "neighbours_ang": "4 Si at 2.162", "move_off_the_site_ang": 0.02, "bader_charge_e": -1.9, "gap_on_a_mesh_that_misses_the_band_edges_eV": 2.12}}, {"height_ang": -10.38, "role": "the reference", "stands_at_eV": 0.0, "r2SCAN": {"without_the_guest": {"stacking": "hexagonal", "neighbours_ang": "3 Si at 1.882, 1 Si at 1.893"}, "neighbours_ang": "3 Si at 2.159, 1 Si at 2.175", "move_off_the_site_ang": 0.0, "bader_charge_e": -1.9, "gap_on_a_mesh_that_misses_the_band_edges_eV": 2.12}}], "relaxation_volume_at_the_reference_from_the_cell's_pressure_r2SCAN_ang3": 16.8, "clean_fault_r2SCAN": {"energy_mJ_per_m2": 15.2, "expansion_along_the_normal_ang": -0.001, "volume_for_each_site_ang3": 10.31}, "perfect_crystal_r2SCAN": {"space_group": "P6_3mc (186)", "unstrained_cell_to_which_the_indices_refer": {"a_ang": 3.076, "b_ang": 3.076, "c_ang": 10.071, "alpha": 90.0, "beta": 90.0, "gamma": 120.0}, "bulk_modulus_at_fixed_shape_and_sites_GPa": 228, "unstrained_gap_on_its_own_denser_mesh_eV": 2.61}, "structures_r2SCAN": {"about": "The atoms are those nearest the guest, in Å from it, with z along the fault's normal.", "cell_ang": [[9.228, -5.328, 0.0], [0.0, 10.655, 0.0], [0.0, 0.0, 22.658]], "at_a_height_of_-0.32_ang": ["Ge 0.000 0.000 0.000", "Si 1.760 1.016 0.728", "Si 0.000 -2.032 0.727", "Si -1.760 1.016 0.728", "Si 0.000 0.000 -2.164", "C 1.579 2.729 0.007", "C 3.153 0.003 0.007", "C -1.574 -2.732 0.007", "C 1.574 -2.732 0.007", "C -3.153 0.002 0.007", "C -1.578 2.729 0.007", "C -1.578 -0.911 -2.585", "C 1.578 -0.911 -2.584", "C 0.000 1.822 -2.584", "C 0.000 -1.824 2.592", "C 1.580 0.912 2.592", "C -1.580 0.912 2.592"], "at_the_reference": ["Ge 0.000 0.000 0.000", "Si -1.760 -1.016 0.727", "Si 1.760 -1.016 0.727", "Si 0.000 2.032 0.727", "Si 0.000 0.000 -2.175", "C 1.568 2.734 0.001", "C 3.152 -0.009 0.001", "C -1.584 -2.725 0.001", "C 1.584 -2.725 0.001", "C -3.152 -0.009 0.001", "C -1.568 2.734 0.001", "C -1.580 -0.912 2.588", "C 1.580 -0.912 2.588", "C 0.000 1.824 2.588", "C -1.576 -0.910 -2.604", "C 1.576 -0.910 -2.604", "C 0.000 1.820 -2.604"]}, "run_times": ["r²SCAN relaxation of the perfect crystal, in VASP (8 atoms): 614 s on 16 vCPUs (AMD EPYC).", "r²SCAN relaxation of a fault, with single points of it and of the perfect crystal, in VASP (18 atoms): 239 s on 32 vCPUs (AMD EPYC).", "a search of a guest's sites and forms on the learned potential PET-MAD (216 atoms): 150 s on 16 vCPUs (AMD EPYC).", "r²SCAN runs of the wide cell without a guest, in VASP, 2 runs (216 atoms): 453 to 3,154 s each on 32 vCPUs (AMD EPYC).", "r²SCAN relaxation and single point of a guest at one site, in VASP, 6 runs (216 atoms): 1,763 to 3,229 s each on 32 vCPUs (AMD EPYC, Intel Xeon).", "HSE06 single points on r²SCAN's structures, in VASP, 4 runs (216 atoms): 1,275 to 1,747 s each on 32 vCPUs (AMD EPYC).", "PBEsol search for the perfect crystal's volume, in VASP (8 atoms): 41 s on 16 vCPUs (AMD EPYC).", "PBEsol single points on r²SCAN's structures, in VASP, 4 runs (216 atoms): 178 to 265 s each on 32 vCPUs (AMD EPYC)."]}